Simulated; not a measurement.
{"material": "P6₃/mmc V₂AlC(0001) on R3m InGaZnO₄(11-20)", "family": "metals on semiconductors and insulators", "design": {"substrate": "InGaZnO4", "film": "V2AlC", "fit": 1}, "method": "One abrupt interface between two stoichiometric slabs in vacuum, at 0 K, with the film strained to the substrate. Indices are on the axes of each space group's standard setting. Each crystal was relaxed beforehand in r²SCAN+rVV10 in VASP. The learned potential PET-MAD ranked its faces and endings, and with D3 chose the arrangement, and but for magnetic metals and some other magnets set the film's thinning and inner displacements and each slab's far face, which DFT holds as they are. r²SCAN+rVV10 in our DFT code (PAW, 480 eV, dipole correction) relaxed up to 6 Å on each side of the interface, and the same atoms of each slab alone, for up to three pairs of endings. The values are those of the pair with the highest work of separation less the cost of its two cuts, which is the potential's less what the bare slabs gain in DFT. Band edges are those of the unstrained bulk crystals in HSE06, plus any spin–orbit shift from r²SCAN in VASP, lined up by the atoms' potentials in each slab's middle, and followed to the interface along any field there.", "check_against_measurements": {"summary": "The barriers were compared with published measurements on 249 pairs, whatever face was measured and with a pair's two barriers related by its measured gap, and were 0.45 eV off for electrons and 0.53 for holes (root mean square), with the largest misses on wide gaps. Their differences between two substrates under one metal beat predicting none, though for electrons only narrowly without the gaps of over 5 eV, but those between two metals on one substrate didn't: they were 0.44 eV off against 0.38, though 70% of those measured at 0.2 eV or more had the right sign. The works were compared with those of 62 pairs, mostly from liquid drops on ceramics or glass and then raised by 28% (the median by which the solid metals' calculated surface energies exceed their liquids' measured surface tensions), and were 0.76 J/m² too high on average, most of all on nitrides, SiC and diamond, and their differences were worse than predicting none (1.04 against 0.54 J/m²). The dipole is unchecked. Where two metals' barriers were calculated to differ by 0.65 eV or more, the measured difference was typically a third of that, so a ranking of metals is the calculation's, and may not hold in real contacts. The 25 electron barriers that were calculated at 0.6 eV or less, with 1.5 eV or more for holes, were 0.5 eV too low on average. About a fifth of the library was added after this comparison: most of its magnets, ordered alloys and semimetals, every crystal of over 24 atoms, and those with Pr, Nd or a noble gas. Eleven electron barriers with those metals, seven of them Cr's, were then 0.77 eV off, or 0.43 without Cr on BN, which was 2.2 eV too low. Three more were stopped unfinished.", "properties": {"electron barrier": {"bar": "missed, with an error in a change of substrate of 0.63 eV, against a bar of 0.40 and 1.31 for predicting no change", "least_change_taken_as_resolved": "0.65 eV"}, "hole barrier": {"bar": "missed, with an error in a change of substrate of 0.80 eV, against a bar of 0.40 and 1.71 for predicting no change", "least_change_taken_as_resolved": "0.8 eV"}}, "failed": {"a barrier's change between two metals on one substrate": "an error of 0.44 eV, against a bar of 0.40 and 0.38 for predicting no change", "work of separation": "an error in a change of 1.04 J/m², against a bar of 0.45 and 0.54 for predicting no change"}}, "known_limit": "Against measurements of liquid metals on crystals with a gap, this method's works of separation did worse than predicting no change. They are those of ideal, clean faces, and can be many times the measured ones, above all on diamond, SiC and nitrides. Our DFT code often warns that a k-mesh, which is shifted off Γ, lacks the crystal's symmetry. For 107 bulk crystals with that warning, the HSE06 gaps were within 0.1 eV of VASP's. Its effect on the slabs is untested.", "warnings": ["InGaZnO₄ is a small ordered cell, which stands for a crystal whose mixed atoms are usually disordered. Its gap and band edges may differ from a random one's by a few tenths of an eV.", "Nothing tests how far the two crystals would react in time, or whether this interface could be grown. Other faces, endings or oxygen contents can give very different values."], "caution": "Some of these results are doubtful; see the notes after them.", "substrate": {"formula": "InGaZnO4", "space_group": "R3m", "lattice_lengths_A": [3.31, 3.31, 25.721], "face": "(11-20)", "cells_in_the_ending": 1, "outer_planes_before_relaxing": "InGaZnO₄, InGaZnO₄ at 1.7 Å", "on_the_relaxed_bare_face": "each element's outermost atom lies at a depth of 0.0 Å for O, 0.3 Å for In, 0.3 Å for Ga and 0.4 Å for Zn", "hse06_gap_eV": 2.99, "r2scan_rvv10_gap_without_spin_orbit_coupling_eV": 1.71, "spin_orbit_coupling_included": true, "bare_ionisation_energy_eV": 7.15, "bare_electron_affinity_eV": 4.16}, "film": {"formula": "V2AlC", "space_group": "P6_3/mmc", "lattice_lengths_A": [2.88, 2.88, 13.097], "face": "(0001)", "cells_in_the_ending": 1, "outer_planes_before_relaxing": "V, C at 1.1 Å, V at 2.3 Å", "on_the_relaxed_bare_face": "each element's outermost atom lies at a depth of 0.0 Å for V, 1.1 Å for C and 4.4 Å for Al", "note": "The lattice lengths are the unstrained crystal's, and the bare levels the strained film's.", "bare_work_function_eV": 4.95}, "fit": "14 cells of V₂AlC(0001) on 2 of InGaZnO₄(11-20), with [1-210] along [1-100], in 98.3 Å² and 266 atoms; the film is strained by +0.4% and −2.6% in the plane and +0.7% along its normal", "values": {"electron_barrier_eV": -0.17, "hole_barrier_eV": 3.16, "work_of_separation_J_per_m2": 3.34, "shortest_distance_across_A": 1.91, "interface_dipole_eV": 0.96}, "standard_errors": {"electron_barrier_eV": 0.2, "hole_barrier_eV": 0.2, "interface_dipole_eV": 0.2}, "definitions": {"electron_barrier_eV": "The substrate's conduction edge less the Fermi level.", "hole_barrier_eV": "The Fermi level less the substrate's valence edge.", "work_of_separation_J_per_m2": "The energy to part the interface into two relaxed slabs, with the film still strained.", "shortest_distance_across_A": "The shortest distance between an atom of the substrate and one of the film.", "interface_dipole_eV": "How far joining raises the film's levels against the substrate's, from where a common vacuum level puts them.", "standard_errors": "Rough allowances for tied endings, a field in a slab, charge in r²SCAN's bands or a semimetal's gap on the k-mesh. They aren't statistical, and leave out the method's own error."}, "search": ["the learned potential PET-MAD, with D3's dispersion, relaxed 32 placings of 2 pairs of endings, and has a work of separation of 3.86 J/m² for this one", "InGaZnO₄ ends, before relaxing and in one cell of its face, in InGaZnO₄, InGaZnO₄ at 1.7 Å", "V₂AlC ends, before relaxing and in one cell of its face, in V, C at 1.1 Å, V at 2.3 Å"], "other_endings": [], "bonding": "shortest distance across 1.91 Å (V–O, the film's atom first); contacts within 1.17 times their covalent radii and 0.7 Å of both atoms' shortest: V–O 17.3 per nm² at 1.91–2.20 Å, V–Ga 5.1 per nm² at 2.50–2.67 Å, V–Zn 3.1 per nm² at 2.55–2.66 Å, V–In 3.1 per nm² at 2.62–2.72 Å", "structure": {"cell_A": [[5.733, 0.0, 0.0], [-1.911, 17.147, 0.0], [0.0, 0.0, 43.2]], "symbols": "Zn In Ga O O O O Zn In Ga O O O O Zn In Ga O O O O Zn In Ga O O O O Zn In Ga O O O O Zn In Ga O O O O Zn In Ga O O O O Zn In Ga O O O O Zn In Ga O O O O Zn In Ga O O O O Zn In Ga O O O O Zn In Ga O O O O Zn In Ga O O O O Zn In Ga O O O O Zn In Ga O O O O Zn In Ga O O O O Zn In Ga O O O O Zn In Ga O O O O Zn In Ga O O O O Zn In Ga O O O O Zn In Ga O O O O Zn In Ga O O O O Al V C V Al V C V Al V C V Al V C V Al V C V Al V C V Al V C V Al V C V Al V C V Al V C V Al V C V Al V C V Al V C V Al V C V Al V C V Al V C V Al V C V Al V C V Al V C V Al V C V Al V C V Al V C V Al V C V Al V C V Al V C V Al V C V Al V C V Al V C V", "substrate_atoms": 154, "positions_from_the_learned_potential_A": [[0.37, 0.28, 7.16], [1.93, 3.44, 7.05], [3.63, 6.02, 7.06], [1.78, 5.73, 6.93], [3.84, 7.83, 6.82], [3.89, 4.18, 6.79], [0.31, 2.14, 6.9], [1.01, 17.14, 8.44], [4.8, 3.05, 8.46], [0.92, 6.09, 8.54], [4.77, 6.1, 8.6], [1.03, 8.07, 8.43], [0.88, 4.14, 8.77], [2.91, 2.0, 8.46], [-1.89, 17.13, 10.21], [1.91, 2.96, 10.22], [3.82, 6.05, 10.22], [1.92, 6.18, 10.2], [3.87, 8.07, 10.15], [3.79, 4.1, 10.18], [-0.02, 1.94, 10.19], [2.87, 0.01, 11.85], [4.78, 3.03, 11.85], [0.96, 6.06, 11.85], [4.78, 6.07, 11.85], [0.96, 8.02, 11.85], [0.96, 4.11, 11.85], [2.87, 1.97, 11.85], [-0.0, 0.01, 13.5], [1.91, 3.03, 13.5], [3.82, 6.06, 13.5], [1.91, 6.07, 13.5], [3.82, 8.02, 13.5], [3.82, 4.11, 13.5], [0.0, 1.97, 13.5], [2.87, 0.01, 15.16], [4.78, 3.03, 15.16], [0.96, 6.06, 15.16], [4.78, 6.07, 15.16], [0.96, 8.02, 15.16], [0.96, 4.11, 15.16], [2.87, 1.97, 15.16], [-0.0, 0.01, 16.81], [1.91, 3.03, 16.81], [3.82, 6.06, 16.81], [1.91, 6.07, 16.81], [3.82, 8.02, 16.81], [3.82, 4.11, 16.81], [0.0, 1.97, 16.81], [2.87, 0.01, 18.47], [4.78, 3.03, 18.47], [0.96, 6.06, 18.47], [4.78, 6.07, 18.47], [0.96, 8.02, 18.47], [0.96, 4.11, 18.47], [2.87, 1.97, 18.47], [-1.83, 17.12, 20.03], [1.92, 3.02, 20.05], [3.81, 6.02, 20.12], [1.89, 6.04, 20.14], [3.83, 8.02, 20.17], [3.84, 4.07, 20.19], [0.01, 1.92, 20.13], [3.1, 0.0, 21.82], [4.83, 2.9, 21.83], [0.87, 6.0, 21.76], [4.69, 6.05, 21.83], [0.91, 7.97, 21.75], [0.84, 4.01, 21.66], [2.93, 1.98, 21.77], [-1.45, 16.93, 23.21], [2.02, 3.29, 23.24], [3.67, 6.55, 23.35], [2.0, 5.63, 23.21], [-0.85, 8.94, 24.17], [4.72, 3.97, 24.13], [0.1, 1.69, 23.72], [2.28, 8.85, 7.16], [3.85, 12.01, 7.05], [-0.19, 14.59, 7.06], [3.69, 14.31, 6.93], [0.01, 16.41, 6.82], [0.07, 12.75, 6.79], [2.22, 10.71, 6.9], [-0.9, 8.57, 8.44], [0.98, 11.62, 8.46], [2.83, 14.66, 8.54], [0.95, 14.67, 8.6], [2.94, 16.64, 8.43], [2.79, 12.71, 8.77], [-0.91, 10.57, 8.46], [1.93, 8.55, 10.21], [3.82, 11.54, 10.22], [-0.01, 14.63, 10.22], [3.83, 14.75, 10.2], [0.05, 16.65, 10.15], [-0.03, 12.67, 10.18], [1.89, 10.51, 10.19], [-0.96, 8.58, 11.85], [0.96, 11.61, 11.85], [2.87, 14.63, 11.85], [0.96, 14.65, 11.85], [2.87, 16.6, 11.85], [2.87, 12.68, 11.85], [-0.96, 10.55, 11.85], [1.91, 8.58, 13.5], [3.82, 11.61, 13.5], [0.0, 14.63, 13.5], [3.82, 14.65, 13.5], [0.0, 16.6, 13.5], [0.0, 12.68, 13.5], [1.91, 10.55, 13.5], [-0.96, 8.58, 15.16], [0.96, 11.61, 15.16], [2.87, 14.63, 15.16], [0.96, 14.65, 15.16], [2.87, 16.6, 15.16], [2.87, 12.68, 15.16], [-0.96, 10.55, 15.16], [1.91, 8.58, 16.81], [3.82, 11.61, 16.81], [-0.0, 14.63, 16.81], [3.82, 14.65, 16.81], [0.0, 16.6, 16.81], [-0.0, 12.68, 16.81], [1.91, 10.55, 16.81], [-0.96, 8.58, 18.47], [0.96, 11.61, 18.47], [2.87, 14.63, 18.47], [0.96, 14.65, 18.47], [2.87, 16.6, 18.47], [2.87, 12.68, 18.47], [-0.96, 10.55, 18.47], [1.92, 8.58, 20.08], [3.83, 11.65, 20.05], [0.02, 14.67, 20.09], [3.85, 14.65, 20.14], [0.08, 16.66, 20.2], [0.02, 12.72, 20.14], [1.92, 10.55, 20.15], [-0.92, 8.65, 21.76], [0.95, 11.65, 21.74], [2.92, 14.63, 21.87], [1.05, 14.82, 21.71], [3.08, 16.57, 21.77], [2.88, 12.72, 21.75], [-0.97, 10.58, 21.7], [2.0, 8.55, 23.23], [3.82, 11.61, 23.27], [0.12, 14.72, 23.31], [3.0, 14.51, 23.93], [1.53, 17.07, 24.03], [0.07, 12.83, 23.32], [1.7, 10.48, 23.36], [0.31, 11.31, 36.41], [0.26, 12.95, 34.2], [-1.15, 12.13, 33.07], [0.3, 11.32, 31.92], [0.24, 12.96, 29.77], [0.32, 11.34, 27.59], [-1.16, 12.17, 26.46], [0.22, 12.97, 25.31], [1.81, 8.86, 36.41], [1.76, 10.5, 34.2], [0.35, 9.68, 33.07], [1.8, 8.87, 31.92], [1.74, 10.51, 29.77], [1.84, 8.85, 27.58], [0.41, 9.67, 26.51], [1.8, 10.5, 25.25], [0.17, 16.21, 36.41], [2.03, 0.7, 34.2], [-1.29, 17.03, 33.07], [0.16, 16.22, 31.92], [2.02, 0.71, 29.77], [0.13, 16.21, 27.6], [-1.3, 17.04, 26.41], [2.13, 0.64, 25.33], [1.68, 13.76, 36.41], [1.62, 15.4, 34.2], [0.21, 14.58, 33.07], [1.66, 13.77, 31.92], [1.61, 15.41, 29.77], [1.64, 13.77, 27.61], [0.21, 14.6, 26.44], [1.68, 15.46, 25.3], [3.18, 11.31, 36.41], [3.13, 12.95, 34.2], [1.71, 12.13, 33.07], [3.17, 11.32, 31.92], [3.11, 12.96, 29.77], [3.16, 11.35, 27.59], [1.71, 12.16, 26.39], [3.12, 13.1, 25.4], [4.68, 8.86, 36.41], [-1.11, 10.5, 34.2], [3.21, 9.68, 33.07], [4.67, 8.87, 31.92], [-1.12, 10.51, 29.77], [4.69, 8.86, 27.67], [3.23, 9.69, 26.49], [-1.06, 10.41, 25.46], [1.95, 3.96, 36.41], [1.9, 5.6, 34.2], [0.48, 4.78, 33.07], [1.94, 3.97, 31.92], [1.88, 5.61, 29.77], [1.91, 3.94, 27.59], [0.51, 4.76, 26.46], [1.88, 5.63, 25.3], [3.45, 1.51, 36.41], [3.4, 3.15, 34.2], [1.99, 2.33, 33.07], [3.44, 1.52, 31.92], [3.38, 3.16, 29.77], [3.41, 1.52, 27.64], [1.96, 2.29, 26.46], [3.42, 3.17, 25.44], [3.04, 16.21, 36.41], [4.9, 0.7, 34.2], [1.58, 17.03, 33.07], [3.03, 16.22, 31.92], [4.88, 0.71, 29.77], [3.04, 16.24, 27.62], [1.57, 17.03, 26.55], [4.83, 0.71, 25.3], [-1.19, 13.76, 36.41], [-1.24, 15.4, 34.2], [3.08, 14.58, 33.07], [-1.2, 13.77, 31.92], [-1.26, 15.41, 29.77], [-1.19, 13.78, 27.63], [3.07, 14.63, 26.56], [-1.28, 15.38, 25.27], [3.31, 6.41, 36.41], [3.26, 8.05, 34.2], [1.85, 7.23, 33.07], [3.3, 6.42, 31.92], [3.24, 8.06, 29.77], [3.31, 6.42, 27.6], [1.88, 7.22, 26.44], [3.39, 8.05, 25.32], [4.82, 3.96, 36.41], [4.76, 5.6, 34.2], [3.35, 4.78, 33.07], [4.8, 3.97, 31.92], [4.75, 5.61, 29.77], [4.82, 3.97, 27.66], [3.33, 4.79, 26.49], [4.78, 5.49, 25.4], [0.58, 1.51, 36.41], [0.53, 3.15, 34.2], [4.85, 2.33, 33.07], [0.57, 1.52, 31.92], [0.51, 3.16, 29.77], [0.57, 1.5, 27.61], [4.82, 2.31, 26.53], [0.37, 3.08, 25.32], [0.45, 6.41, 36.41], [0.4, 8.05, 34.2], [4.72, 7.23, 33.07], [0.44, 6.42, 31.92], [0.38, 8.06, 29.77], [0.46, 6.4, 27.61], [4.75, 7.22, 26.51], [0.35, 8.07, 25.41]], "relaxed_positions_A": [[0.37, 0.28, 7.16], [1.93, 3.44, 7.05], [3.63, 6.02, 7.06], [1.78, 5.73, 6.93], [3.84, 7.83, 6.82], [3.89, 4.18, 6.79], [0.31, 2.14, 6.9], [1.01, 17.14, 8.44], [4.8, 3.05, 8.46], [0.92, 6.09, 8.54], [4.77, 6.1, 8.6], [1.03, 8.07, 8.43], [0.88, 4.14, 8.77], [2.91, 2.0, 8.46], [-1.89, 17.13, 10.21], [1.91, 2.96, 10.22], [3.82, 6.05, 10.22], [1.92, 6.18, 10.2], [3.87, 8.07, 10.15], [3.79, 4.1, 10.18], [-0.02, 1.94, 10.19], [2.87, 0.01, 11.85], [4.78, 3.03, 11.85], [0.96, 6.06, 11.85], [4.78, 6.07, 11.85], [0.96, 8.02, 11.85], [0.96, 4.11, 11.85], [2.87, 1.97, 11.85], [0.0, 0.01, 13.5], [1.91, 3.03, 13.5], [3.82, 6.06, 13.5], [1.91, 6.07, 13.5], [3.82, 8.02, 13.5], [3.82, 4.11, 13.5], [0.0, 1.97, 13.5], [2.87, 0.01, 15.16], [4.78, 3.03, 15.16], [0.96, 6.06, 15.16], [4.78, 6.07, 15.16], [0.96, 8.02, 15.16], [0.96, 4.11, 15.16], [2.87, 1.97, 15.16], [0.0, 0.01, 16.81], [1.91, 3.03, 16.81], [3.82, 6.06, 16.81], [1.91, 6.07, 16.81], [3.82, 8.02, 16.81], [3.82, 4.11, 16.81], [0.0, 1.97, 16.81], [2.87, 0.01, 18.47], [4.78, 3.03, 18.47], [0.96, 6.06, 18.47], [4.78, 6.07, 18.47], [0.96, 8.02, 18.47], [0.96, 4.11, 18.47], [2.87, 1.97, 18.47], [-1.83, 17.13, 20.05], [1.91, 2.99, 20.06], [3.8, 6.01, 20.13], [1.89, 6.05, 20.13], [3.82, 8.0, 20.14], [3.83, 4.06, 20.17], [-0.0, 1.93, 20.12], [3.08, -0.01, 21.85], [4.82, 2.9, 21.84], [0.89, 5.99, 21.78], [4.72, 6.0, 21.81], [0.88, 7.96, 21.76], [0.86, 4.0, 21.65], [2.92, 1.96, 21.75], [-1.46, 16.96, 23.22], [2.02, 3.26, 23.25], [3.71, 6.61, 23.32], [2.08, 5.61, 23.2], [-0.82, 9.05, 24.22], [4.75, 4.04, 24.16], [0.09, 1.75, 23.71], [2.28, 8.85, 7.16], [3.85, 12.01, 7.05], [-0.19, 14.59, 7.06], [3.69, 14.31, 6.93], [0.01, 16.41, 6.82], [0.07, 12.75, 6.79], [2.22, 10.71, 6.9], [-0.9, 8.57, 8.44], [0.98, 11.62, 8.46], [2.83, 14.66, 8.54], [0.95, 14.67, 8.6], [2.94, 16.64, 8.43], [2.79, 12.71, 8.77], [-0.91, 10.57, 8.46], [1.93, 8.55, 10.21], [3.82, 11.54, 10.22], [-0.01, 14.63, 10.22], [3.83, 14.75, 10.2], [0.05, 16.65, 10.15], [-0.03, 12.67, 10.18], [1.89, 10.51, 10.19], [-0.96, 8.58, 11.85], [0.96, 11.61, 11.85], [2.87, 14.63, 11.85], [0.96, 14.65, 11.85], [2.87, 16.6, 11.85], [2.87, 12.68, 11.85], [-0.96, 10.55, 11.85], [1.91, 8.58, 13.5], [3.82, 11.61, 13.5], [0.0, 14.63, 13.5], [3.82, 14.65, 13.5], [0.0, 16.6, 13.5], [0.0, 12.68, 13.5], [1.91, 10.55, 13.5], [-0.96, 8.58, 15.16], [0.96, 11.61, 15.16], [2.87, 14.63, 15.16], [0.96, 14.65, 15.16], [2.87, 16.6, 15.16], [2.87, 12.68, 15.16], [-0.96, 10.55, 15.16], [1.91, 8.58, 16.81], [3.82, 11.61, 16.81], [0.0, 14.63, 16.81], [3.82, 14.65, 16.81], [0.0, 16.6, 16.81], [0.0, 12.68, 16.81], [1.91, 10.55, 16.81], [-0.96, 8.58, 18.47], [0.96, 11.61, 18.47], [2.87, 14.63, 18.47], [0.96, 14.65, 18.47], [2.87, 16.6, 18.47], [2.87, 12.68, 18.47], [-0.96, 10.55, 18.47], [1.91, 8.56, 20.12], [3.83, 11.65, 20.07], [0.02, 14.67, 20.11], [3.85, 14.65, 20.12], [0.08, 16.66, 20.17], [0.03, 12.71, 20.13], [1.92, 10.55, 20.13], [-0.98, 8.63, 21.79], [0.96, 11.63, 21.75], [2.93, 14.63, 21.9], [1.05, 14.84, 21.7], [3.08, 16.57, 21.77], [2.9, 12.72, 21.75], [-0.98, 10.56, 21.69], [1.95, 8.55, 23.27], [3.84, 11.6, 23.28], [0.08, 14.7, 23.3], [2.96, 14.52, 23.95], [1.53, 17.05, 24.03], [0.05, 12.81, 23.26], [1.77, 10.51, 23.35], [0.29, 11.34, 36.44], [0.24, 12.98, 34.23], [-1.18, 12.16, 33.1], [0.28, 11.35, 31.95], [0.22, 12.99, 29.8], [0.31, 11.37, 27.63], [-1.16, 12.19, 26.51], [0.2, 12.97, 25.33], [1.79, 8.89, 36.44], [1.74, 10.53, 34.23], [0.33, 9.71, 33.1], [1.78, 8.9, 31.95], [1.72, 10.54, 29.8], [1.82, 8.88, 27.62], [0.41, 9.71, 26.55], [1.79, 10.51, 25.3], [0.15, 16.24, 36.44], [2.01, 0.73, 34.23], [-1.31, 17.06, 33.1], [0.14, 16.25, 31.95], [2.0, 0.74, 29.8], [0.11, 16.24, 27.61], [-1.31, 17.06, 26.42], [2.13, 0.63, 25.33], [1.66, 13.79, 36.44], [1.6, 15.43, 34.23], [0.19, 14.61, 33.1], [1.64, 13.8, 31.95], [1.59, 15.44, 29.8], [1.63, 13.8, 27.62], [0.2, 14.61, 26.45], [1.66, 15.45, 25.29], [3.16, 11.34, 36.44], [3.1, 12.98, 34.23], [1.69, 12.16, 33.1], [3.14, 11.35, 31.95], [3.09, 12.99, 29.8], [3.14, 11.36, 27.62], [1.69, 12.18, 26.41], [3.12, 13.1, 25.43], [4.66, 8.89, 36.44], [-1.13, 10.53, 34.23], [3.19, 9.71, 33.1], [4.65, 8.9, 31.95], [-1.14, 10.54, 29.8], [4.66, 8.9, 27.68], [3.21, 9.72, 26.51], [-1.06, 10.44, 25.5], [1.93, 3.99, 36.44], [1.88, 5.63, 34.23], [0.46, 4.81, 33.1], [1.92, 4.0, 31.95], [1.86, 5.64, 29.8], [1.9, 3.96, 27.61], [0.51, 4.8, 26.5], [1.87, 5.68, 25.34], [3.43, 1.54, 36.44], [3.38, 3.18, 34.23], [1.96, 2.36, 33.1], [3.42, 1.55, 31.95], [3.36, 3.19, 29.8], [3.4, 1.54, 27.64], [1.95, 2.31, 26.46], [3.42, 3.19, 25.48], [3.02, 16.24, 36.44], [4.88, 0.73, 34.23], [1.55, 17.06, 33.1], [3.01, 16.25, 31.95], [4.86, 0.74, 29.8], [3.02, 16.27, 27.63], [1.56, 17.05, 26.56], [4.83, 0.73, 25.31], [-1.21, 13.79, 36.44], [-1.26, 15.43, 34.23], [3.06, 14.61, 33.1], [-1.22, 13.8, 31.95], [-1.28, 15.44, 29.8], [-1.2, 13.81, 27.63], [3.07, 14.66, 26.56], [-1.27, 15.41, 25.29], [3.29, 6.44, 36.44], [3.24, 8.08, 34.23], [1.83, 7.26, 33.1], [3.28, 6.45, 31.95], [3.22, 8.09, 29.8], [3.29, 6.45, 27.62], [1.87, 7.24, 26.49], [3.35, 8.06, 25.35], [4.79, 3.99, 36.44], [4.74, 5.63, 34.23], [3.33, 4.81, 33.1], [4.78, 4.0, 31.95], [4.73, 5.64, 29.8], [4.8, 4.0, 27.66], [3.3, 4.82, 26.5], [4.78, 5.53, 25.42], [0.56, 1.54, 36.44], [0.51, 3.18, 34.23], [4.83, 2.36, 33.1], [0.55, 1.55, 31.95], [0.49, 3.19, 29.8], [0.56, 1.53, 27.62], [4.82, 2.32, 26.55], [0.37, 3.12, 25.35], [0.43, 6.44, 36.44], [0.37, 8.08, 34.23], [4.69, 7.26, 33.1], [0.41, 6.45, 31.95], [0.36, 8.09, 29.8], [0.44, 6.43, 27.64], [4.72, 7.24, 26.55], [0.34, 8.07, 25.44]], "largest_force_eV_per_A": 0.032}, "notes_on_the_results": {"warnings": ["The Fermi level has reached r²SCAN's own conduction band, whose carriers hold it back, so the barriers are less sure. The edges are read just behind the relaxed atoms.", "A negative barrier's size isn't reliable, since the edges were corrected after the charge had settled, and the k-mesh misses the band's extremum. It means that there is little or no barrier, and that the other is about the gap.", "The joined cell has rearranged, moving an atom of O in InGaZnO₄ by 1.7 Å, and another search could end elsewhere.", "The crystals have begun to react or mix, and the values include that. These atoms have lost at least half of their shortest bonds to their own crystal, and are bonded to the other: 2 Ga of InGaZnO₄ (from O to V), 1 O of InGaZnO₄ (from Zn to V), 1 O of InGaZnO₄ (from In to V) and 2 O of InGaZnO₄ (from Ga to V)."]}, "run_times": ["structure search with the learned potential PET-MAD and D3 (266 atoms): 521 s on 16 vCPUs (Intel Xeon).", "r²SCAN+rVV10 potentials and edges of a bulk crystal in our DFT code (7 atoms): 7 s on 16 vCPUs (AMD EPYC).", "HSE06 band edges of a bulk crystal in our DFT code (7 atoms): 10 s on 16 vCPUs (AMD EPYC).", "r²SCAN+rVV10 relaxation of a slab in our DFT code, 3 runs (112 to 266 atoms): 213 to 2,198 s each on 16 vCPUs (Intel Xeon).", "r²SCAN+rVV10 single point of a slab in our DFT code (266 atoms): 341 s on 60 vCPUs (Intel Xeon).", "r²SCAN+rVV10 single point of a slab in our DFT code, 2 runs (112 to 154 atoms): 80 to 247 s each on 16 vCPUs (Intel Xeon)."]}